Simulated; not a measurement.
{"formula": "Hf2Mn2Ga", "space_group": "P4/mbm", "property": "magnetocrystalline anisotropy and orbital moments", "method": {"name": "r²SCAN with spin–orbit coupling, in the projected form, by second variation, summed by tetrahedra, without the spins' canting", "program": "dft", "known_error": "On 20 ferromagnetic metals in our tests, given their measured structures and orders, it had the measured easy direction for 16 and the anisotropy constant within a factor of two for 10, but another order can reverse its sign. r²SCAN has no unique form for spins that can tilt. On 60 random magnets with small cells, in the DFT code but with smearing, older PAW data and coarser k-meshes, the spin–orbit part in its multicollinear form, which we trust less, differed from the projected form's by a median of 21%, and had the other sign for 6."}, "notes": ["These values belong to the calculated collinear order, which may well not be the real one, and another order would have others.", "With so heavy an element, second variation can be a third off a self-consistent result.", "The anisotropy is for 0 K, and includes the dipolar energy. We haven't tested the orbital moments against measurements.", "The remaining notes are on the crystal's structure and ground state.", "r²SCAN can give a metal moments that are too large, or that the real one lacks, and can choose the wrong order.", "r²SCAN's large moments on Mn made several metals' volumes over 5% too large in our tests."], "values": {"anisotropy_constant_MJ_per_m3": -0.87, "anisotropy_energy_meV_per_magnetic_atom": -0.23, "easy_plane_at_right_angles_to": "c", "direction_is_clear_of_the_k_point_error": true, "field_that_turns_it_out_of_the_plane_T": 3.1, "spin_magnetisation_T": 0.71, "orbital_moments_μB": {"spins along c": {"Hf": -0.033, "Mn": -0.006, "Ga": -0.009}, "spins along [110]": {"Hf": -0.025, "Mn": -0.017, "Ga": -0.002}}}, "structure": {"cell": {"a": 6.827, "c": 3.689}, "sites": [["Hf", "4g", 0.17, 0.67, 0], ["Mn", "4h", 0.3697, 0.8697, 0.5], ["Ga", "2b", 0, 0, 0.5]], "relaxed_in": "r²SCAN", "starting_structure": "a guess, made by putting other elements into a known structure and scaling its cell"}, "ground_state": {"method": "r²SCAN", "program": "dft", "energy_above_hull_meV_per_atom": 184, "magnetic_order": "ferromagnetic"}, "notes_on_the_results": {"notes": ["Spin–orbit coupling is added to the collinear state by second variation. In r²SCAN the spin moments within atomic spheres are Hf −0.25, Mn 3.06 μB.", "The spins lie in the plane at right angles to c. Along c they cost 0.233 meV per magnetic atom more, so K = −0.87 MJ/m³, to within about 0.04 from the k-points and how they are summed.", "In meV per magnetic atom, the energy along [110] less that along c is made of −0.205 from spin–orbit coupling in second variation with smearing, +0.002 from removing the smearing and −0.029 from the dipolar fields between the atoms (without a sample's shape). Half the change in each element's spin–orbit energy is Hf −0.438, Mn +0.129, Ga −0.016. That splits what two elements cause together equally between them, and would add up to the first part if second order were exact. Here the shares add up to −0.325, which is far from it, so they are at best a rough guide to which element causes the anisotropy.", "Orbital moments are means over a site's atoms, projected on orthogonalised (Löwdin) atomic orbitals, in second variation, and positive where parallel to the atom's spin.", "As a magnet it has no easy axis, and so no magnetic hardness.", "The dipolar part is summed over the spin density of the run without spin–orbit coupling. It leaves out each atom's field on itself, taking an atom to be all the points that lie nearest to it. With touching spheres as the atoms, it would be −0.033 meV per magnetic atom, in place of −0.029.", "In its projected form, r²SCAN sees the spin density only along the direction that is being tested, so a tilt of the spins away from that direction has no exchange field. Symmetry lets the spins cant when they lie along some of these directions. The projected form leaves out the energy of that canting, which can exceed the whole anisotropy, and reverse its sign.", "By the DFT code's own check, second variation's spin–orbit part may be off even in sign, through terms of higher order in the coupling or too coarse a k-mesh.", "The finest k-mesh has 6,750 points. The directions' energies are summed on it by tetrahedra, which have no smearing but converge more slowly with the k-mesh. The density, the spin and orbital moments and the elements' shares have a Gaussian smearing of 0.1 eV. The PAW data and the cutoff, of 528 eV, are the defaults of the DFT code."]}, "run_times": {"this_property": ["r²SCAN single point (10 atoms, 250 k-points, spin-polarised): 51 s on 4 vCPUs (Intel Xeon).", "NumPy and SciPy, dipolar sum over the spin density: 10 s on 4 vCPUs (Intel Xeon).", "r²SCAN single point with force-theorem magnetic anisotropy, continued from the converged state, 2 runs (10 atoms, 250 k-points, spin-polarised): 9.1 min (2,000-point k-mesh for the non-self-consistent bands) and 19 min (6,750-point k-mesh for the non-self-consistent bands) on 4 vCPUs (Intel Xeon).", "Together these used 1.9 vCPU-hours."]}}